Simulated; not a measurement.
{"formula": "Tl3GdS3", "space_group": "P2_1/m", "property": "Bader charges", "method": {"name": "r²SCAN+rVV10, with Bader's analysis of the density", "program": "our DFT code", "known_error": "In our tests on over 100 crystals, our DFT code's and VASP's mean charges of an element differed by 0.01 e in the median, and by about 0.3 e at most, in perchlorates, where our DFT code's match a calculation with all the electrons."}, "notes": ["Sites are numbered by element in the order of the structure's list, and are given only where an element's atoms differ by 0.05 e or more.", "A Bader charge is not an oxidation state: in a salt it's usually smaller, and in an alloy it also counts how the atoms share the space.", "Our own script averages the atoms' charges, and gives any maximum of the density on a bond between two like atoms of a non-metal or metalloid to those atoms.", "The values leave out spin–orbit coupling.", "The remaining notes are on the crystal's structure and ground state.", "The gap in r²SCAN+rVV10 is typically 20 to 30% too narrow, by our tests.", "With spin–orbit coupling a gap in r²SCAN+rVV10 is usually too narrow, so it needn't be nearer the real one than the gap without.", "r²SCAN+rVV10 can choose the wrong magnetic order, or give one to a crystal that really has none."], "caution": "The crystal's structure or ground state is in some doubt; see the notes after the results.", "structure": {"cell": {"a": 8.569, "b": 4.047, "c": 11.698, "beta": 96.43}, "sites": [["Tl", "2e", 0.1062, 0.25, 0.3525], ["Tl", "2e", 0.1755, 0.25, 0.856], ["Tl", "2e", 0.6637, 0.25, 0.8829], ["Gd", "2e", 0.6121, 0.25, 0.3831], ["S", "2e", 0.1678, 0.25, 0.6035], ["S", "2e", 0.5815, 0.25, 0.1473], ["S", "2e", 0.6101, 0.25, 0.6191]], "relaxed_in": "r²SCAN+rVV10", "starting_structure": "a guess, made by putting other elements into another crystal's structure, and relaxing or resizing it with learned potentials"}, "values": {"mean_charges_e": {"Tl": 0.53, "Gd": 1.91, "S": -1.17}, "charges_of_unlike_sites_e": {"Tl1": 0.57, "Tl2": 0.49, "Tl3": 0.53, "S1": -1.17, "S2": -1.08, "S3": -1.26}, "mean_basin_volumes_Å3": {"Tl": 33.7, "Gd": 16.6, "S": 27.9}}, "ground_state": {"method": "r²SCAN+rVV10", "program": "our DFT code", "energy_above_hull_meV_per_atom": 0, "magnetic_order": "antiferromagnetic"}, "notes_on_the_results": {"notes": ["The remaining notes are on the crystal's structure and ground state.", "The ground state's band edges weren't searched for again with spin–orbit coupling, so its gap with that may be too wide."]}, "run_times": {"this_property": ["Our DFT code, r²SCAN+rVV10 single point with Bader charges (28 atoms, 60 k-points, spin-polarised): 3.1 min on 16 vCPUs (Intel Xeon)."]}}